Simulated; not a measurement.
{"formula": "CaLa7Sc8O24", "space_group": "Pm", "property": "Bader charges", "method": {"name": "r²SCAN, with Bader's analysis of the density", "program": "our DFT code", "known_error": "In our tests on over 100 crystals, our DFT code's and VASP's mean charges of an element differed by 0.01 e in the median, and by about 0.3 e at most, in perchlorates, where our DFT code's match a calculation with all the electrons."}, "notes": ["A Bader charge is not an oxidation state: in a salt it's usually smaller, and in an alloy it also counts how the atoms share the space.", "Our own script averages the atoms' charges, and gives any maximum of the density on a bond between two like atoms of a non-metal or metalloid to those atoms.", "Electrons between the atoms, as in an electride, count as an atom's unless the density has a maximum there.", "The remaining notes are on the crystal's structure and ground state.", "Without a U, r²SCAN can turn an insulating oxide or halide with moments into a metal.", "r²SCAN can give a metal moments that are too large, or that the real one lacks, and can choose the wrong order."], "caution": "The crystal's structure or ground state is in some doubt; see the notes after the results.", "structure": {"cell": {"a": 8.094, "b": 8.083, "c": 8.105, "beta": 91.25}, "sites": [["Ca", "1a", -0.0001, 0, 0.0002], ["La", "1a", 0.0112, 0, 0.5102], ["La", "1a", 0.4995, 0, 0.4992], ["La", "1a", 0.5121, 0, 0.0084], ["La", "1b", 0.4529, 0.5, 0.0429], ["La", "1b", 0.4658, 0.5, 0.5553], ["La", "1b", 0.9557, 0.5, 0.5461], ["La", "1b", 0.9661, 0.5, 0.0558], ["Sc", "2c", 0.2308, 0.2472, 0.7798], ["Sc", "2c", 0.2309, 0.2471, 0.2744], ["Sc", "2c", 0.7341, 0.2486, 0.2745], ["Sc", "2c", 0.7362, 0.2477, 0.7798], ["O", "1a", 0.1631, 0, 0.2445], ["O", "1a", 0.2624, 0, 0.8438], ["O", "1a", 0.6685, 0, 0.7426], ["O", "1a", 0.7625, 0, 0.3464], ["O", "1b", 0.2032, 0.5, 0.7132], ["O", "1b", 0.2976, 0.5, 0.3107], ["O", "1b", 0.6994, 0.5, 0.2126], ["O", "1b", 0.7957, 0.5, 0.811], ["O", "2c", 0.1911, 0.308, 0.0269], ["O", "2c", 0.2785, 0.198, 0.5267], ["O", "2c", 0.4825, 0.1971, 0.2304], ["O", "2c", 0.4835, 0.2988, 0.8234], ["O", "2c", 0.6863, 0.3017, 0.5268], ["O", "2c", 0.7817, 0.1963, 0.0275], ["O", "2c", 0.9829, 0.2054, 0.7234], ["O", "2c", 0.9828, 0.3041, 0.3227]], "relaxed_in": "r²SCAN", "starting_structure": "a guess, made by putting other elements into another crystal's structure, and relaxing or resizing it with learned potentials"}, "values": {"mean_charges_e": {"Ca": 1.61, "La": 2.13, "Sc": 2.07, "O": -1.38}, "mean_basin_volumes_Å3": {"Ca": 12.5, "La": 18.0, "Sc": 8.1, "O": 13.6}}, "ground_state": {"method": "r²SCAN", "program": "our DFT code", "energy_above_hull_meV_per_atom": 27, "magnetic_order": "ferromagnetic", "kind_of_order_is_decided_in_this_method": false}, "notes_on_the_results": {"notes": ["The remaining notes are on the crystal's structure and ground state.", "The magnetic order is undecided, since no order with opposed spins was tried.", "The ground state's Fermi level lies less than 0.1 eV below a gap of about 4.5 eV, with 1 hole between them for every 40 atoms. A functional without exact exchange, or a high symmetry, can spread out a carrier that the real crystal traps."]}, "run_times": {"this_property": ["Our DFT code, r²SCAN single point with Bader charges (40 atoms, 180 k-points, spin-polarised): 5.8 min on 16 vCPUs (AMD EPYC)."]}}